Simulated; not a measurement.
{"formula": "La4NiAg3", "space_group": "Pmm2", "property": "orbital make-up of the electronic states", "method": {"name": "r²SCAN, with Löwdin's projections of the states", "program": "our DFT code", "known_error": "In our tests on 61 crystals, our DFT code and VASP agreed within 0.05 eV on a centre and 1 point on a share nine times in ten, but another choice of orbitals often changes a share by 10 to 60% of itself, and typically moves a centre by 0.1 eV, or by 0.3 for an early metal's d and 0.7 for a metal's p."}, "notes": ["Our DFT code projects the states on free atoms' orbitals, made orthogonal by Löwdin's method, and our own script averages over energy, so counts and shares are approximate.", "A shell's centre is the mean energy of the middle 80% of its filled states, over all its element's atoms, and its marks are the means around their 10% and 90% points. Its count includes its share of the bonds, so a formally empty shell has one too.", "Energies are from the Fermi level, and states are counted down to −12 eV, or −17 for La 5d. A shell may have gaps between its marks, so its centre is a mean and needn't be a level. Weight in a distant band can pull a mark far out, and the centre too.", "Densities of states are of both spins, and are converged to about 5%, except beside narrow peaks and in dips. Those at the Fermi level are averaged over about 0.1 eV, so beside a steep edge they take in its tail.", "The rest of the states lies in shells that aren't named, such as most elements' outer s, or in no orbital, as between the atoms. Most metals' empty p shells aren't projected on, so their neighbours' counts and shares take in part of that weight.", "The d shell of La is wide enough to take in part of the neighbours' states, so its weight in the filled states and at the Fermi level can be too high.", "The f shell of La is empty in the free atom, so its count is mixed in from other states, and its weight in the filled states and at the Fermi level depends much on the projection."], "caution": "The crystal's structure or ground state is in some doubt; see the notes after the results.", "values": {"filled_shells": {"La 5d": {"electrons_per_atom": 2.3, "centre_eV": -1.6, "lower_mark_eV": -4.5, "upper_mark_eV": -0.2}, "La 4f": {"electrons_per_atom": 0.1, "centre_eV": -1.54, "lower_mark_eV": -5.2, "upper_mark_eV": -0.1}, "Ni 3d": {"electrons_per_atom": 8.9, "centre_eV": -1.73, "lower_mark_eV": -2.1, "upper_mark_eV": -1.3}, "Ag 4d": {"electrons_per_atom": 9.7, "centre_eV": -5.3, "lower_mark_eV": -5.7, "upper_mark_eV": -4.7}}, "states_at_the_fermi_level_per_eV_per_atom": 0.89, "mean_states_per_eV_per_atom_in_ranges_from_the_fermi_level": {"−1.5 to 0 eV": 0.69, "−0.3 to 0 eV": 0.88, "0 to 0.3 eV": 0.87, "0 to 1.5 eV": 1.28}, "shares_at_the_fermi_level_percent": {"La 5d": 68, "La 4f": 6, "Ni 3d": 4, "Ag 4d": 2, "the rest": 19}, "states_at_the_fermi_level_per_eV_per_atom_of_its_element": {"La 5d": 1.2, "La 4f": 0.11, "Ni 3d": 0.31, "Ag 4d": 0.054}}, "structure": {"cell": {"a": 4.032, "b": 4.885, "c": 11.098}, "sites": [["La", "1a", 0, 0, 0], ["La", "1b", 0, 0.5, 0.3063], ["La", "1c", 0.5, 0, 0.5503], ["La", "1d", 0.5, 0.5, 0.8049], ["Ni", "1a", 0, 0, 0.7394], ["Ag", "1b", 0, 0.5, 0.594], ["Ag", "1c", 0.5, 0, 0.2375], ["Ag", "1d", 0.5, 0.5, 0.0884]], "relaxed_in": "r²SCAN", "starting_structure": "a guess, made by putting other elements into a known structure and scaling its cell"}, "ground_state": {"method": "r²SCAN", "program": "our DFT code", "energy_above_hull_meV_per_atom": 29, "magnetic_order": "ferromagnetic", "kind_of_order_is_decided_in_this_method": false}, "notes_on_the_results": {"notes": ["Within 1.5 eV of the Fermi level the density of states, per eV and atom and averaged over about 0.1 eV, is highest (1.76) at +1.15 eV. Within 1.5 eV of the Fermi level it is lowest (0.31) at −1.20 eV.", "The remaining notes are on the crystal's structure and ground state.", "The magnetic order is undecided, since the lowest states are too close to rank with confidence. DFT often gives a metal weak moments that the real one lacks, so this one's may not be real."]}, "run_times": {"this_property": ["Our DFT code, r²SCAN single point with density of states (8 atoms, 252 k-points, 1,344-point k-mesh for the density of states, spin-polarised): 2.4 min on 16 vCPUs (AMD EPYC)."]}}